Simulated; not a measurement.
{"subject": "Segregation of Mg to the Σ13 (510)[001] symmetric tilt boundary of Mo (bcc)", "series": ["Guests at the Σ13 (510)[001] symmetric tilt boundary of Mo (bcc), in which the guest changes", "Mg at the grain boundaries of Mo (bcc), in which the boundary changes", "Mg at the Σ13 (510)[001] symmetric tilt boundary of bcc metals, in which the host changes"], "method": "Plane-wave PAW r²SCAN, at a cutoff of 450 eV, with no spin–orbit coupling, zero-point energy or entropy. The periodic cell has 126 sites and one guest for every 0.76 nm² of the boundary, 9.3 Å from its images. Its size is fixed, and its second boundary, whose atoms are held, is 13.2 Å away. The learned potential PET-MAD proposed forms at the boundary from 22 starts. r²SCAN relaxed 6 of those forms, mostly the likeliest to be lowest. The perfect crystal, in a cell of 128 sites, was searched likewise. The starts had the guest both on sites and in holes, and an atom that it replaces goes to the perfect crystal. A guest beside a vacancy wasn't tried, and a large one may lie lower there. Relaxations ran to 0.015 eV/Å, looser than the program's default, on 6 k-points with a Gaussian smearing of 0.25 eV. Each energy is a single point on 30 k-points, at a smearing of 0.15 eV, with a search for lower electronic states, extrapolated to no smearing. In those the program solves a few k-points and interpolates to the rest, which isn't its default, and the search's trials take a coarser mesh. The other cells' meshes are about as dense. The other methods are such single points on r²SCAN's lowest structures, scaled to their own volume of Mo: PBEsol (300 eV, lengths × 0.9932) and RPBE (300 eV, lengths × 1.008). Neighbours are an element's atoms up to 1.25 times as far as its nearest. A segregation energy is a form's energy less that of the guest's lowest form in the perfect crystal, so a negative one means that the boundary binds it. Whether the guest would dissolve or precipitate isn't tested.", "known_errors": "In our tests on 14 cases in metals, twice the area moved the lowest segregation energy by 0.04 eV on average (6% of the mean size, and at most 0.20 eV), and the change in the work of separation by 0.05 eV on average (5% of the mean size, and at most 0.39 eV). Harder searches on other potentials found a form over 0.05 eV lower, in the bulk or at the boundary, in none of 40 random cases, and on the faces in 1 of 40.", "lab_check": "This sort missed its lab check, of segregation energies in metals. Differences between guests' enthalpies in one metal were off by 0.43 eV, or 139% of their measured size. The median of three of our higher-energy boundaries stood for a polycrystal. Ours is the lowest site's energy at 0 K, while a measurement is made hot, and averages over many sites.", "clean_boundary": {"method": "r²SCAN", "crystal": "bcc", "sigma": 13, "disorientation_deg": 22.62, "energy_J_m2": 1.951, "excess_volume_A": 0.21, "work_of_separation_J_m2": 4.9, "roomiest_hole_radius_A": 2.31, "roomiest_hole_radius_in_the_bulk_A": 1.76, "repeat_in_coincidence_cells": 1, "found_by": "A search of 3,068 trials on interatomic potentials, ranked by the learned PET-MAD, varied the grains' slide, the boundary's number of atoms and its repeat, at the crystal's composition. r²SCAN relaxed the lowest candidates, and this is the lowest of those that ended soundly, or the simplest that ties with it."}, "in_the_perfect_crystal": [{"form": "in place of Mo", "r²SCAN": {"site_without_the_guest": {"neighbours": "14 Mo at a mean 2.91 Å", "Voronoi_volume_A3": 15.6}, "guest_to_neighbours_A": {"Mo": [2.78, 2.78, 2.78, 2.78, 2.78, 2.78, 2.78, 2.78, 3.12, 3.12, 3.12, 3.12, 3.12, 3.12]}, "guest_Voronoi_volume_A3": 16.1, "largest_move_of_the_host_A": 0.05, "guest_Bader_charge_e": 1.56}}], "at_the_boundary": [{"form": "in place of Mo, on the plane (the roomiest site)", "such_places_per_nm2": 3.95, "r²SCAN": {"site_without_the_guest": {"neighbours": "15 Mo at a mean 3.09 Å", "Voronoi_volume_A3": 18.9}, "guest_to_neighbours_A": {"Mo": [2.98, 2.98, 2.99, 2.99, 2.99, 2.99, 3.0, 3.0, 3.13, 3.14, 3.21, 3.21, 3.23, 3.55, 3.55]}, "guest_Voronoi_volume_A3": 19.9, "largest_move_of_the_host_A": 0.1, "guest_Bader_charge_e": 1.56, "segregation_energy_eV": -0.81}}, {"form": "in place of Mo, 2.2 Å from the plane", "such_places_per_nm2": 7.9, "r²SCAN": {"site_without_the_guest": {"neighbours": "12 Mo at a mean 2.89 Å", "Voronoi_volume_A3": 16.5}, "guest_to_neighbours_A": {"Mo": [2.72, 2.72, 2.75, 2.76, 2.92, 2.96, 2.96, 2.98, 2.98, 3.12, 3.12, 3.27, 3.36]}, "guest_Voronoi_volume_A3": 17.7, "largest_move_of_the_host_A": 0.15, "guest_Bader_charge_e": 1.54, "segregation_energy_eV": -0.2}}, {"form": "in place of Mo, 1.3 Å from the plane", "such_places_per_nm2": 7.9, "r²SCAN": {"site_without_the_guest": {"neighbours": "10 Mo at a mean 2.78 Å", "Voronoi_volume_A3": 16.1}, "guest_to_neighbours_A": {"Mo": [2.58, 2.66, 2.66, 2.72, 2.72, 2.77, 2.78, 2.9, 3.13, 3.13, 3.22]}, "guest_Voronoi_volume_A3": 16.7, "largest_move_of_the_host_A": 0.09, "guest_Bader_charge_e": 1.51, "segregation_energy_eV": -0.09}}, {"form": "in place of Mo, 3.5 Å from the plane", "such_places_per_nm2": 7.9, "r²SCAN": {"site_without_the_guest": {"neighbours": "13 Mo at a mean 2.89 Å", "Voronoi_volume_A3": 15.7}, "guest_to_neighbours_A": {"Mo": [2.76, 2.77, 2.77, 2.78, 2.78, 2.78, 2.79, 2.79, 3.07, 3.11, 3.13, 3.13, 3.16]}, "guest_Voronoi_volume_A3": 16.3, "largest_move_of_the_host_A": 0.07, "guest_Bader_charge_e": 1.56, "segregation_energy_eV": 0.06}}, {"form": "in place of Mo, on the plane (the tightest site)", "such_places_per_nm2": 3.95, "r²SCAN": {"site_without_the_guest": {"neighbours": "13 Mo at a mean 2.84 Å", "Voronoi_volume_A3": 15.0}, "guest_to_neighbours_A": {"Mo": [2.68, 2.68, 2.68, 2.68, 2.75, 2.75, 2.76, 2.77, 2.96, 2.96, 3.1, 3.14, 3.14]}, "guest_Voronoi_volume_A3": 15.4, "largest_move_of_the_host_A": 0.06, "guest_Bader_charge_e": 1.55, "segregation_energy_eV": 0.09}}, {"form": "in place of Mo, 3.0 Å from the plane", "such_places_per_nm2": 7.9, "r²SCAN": {"site_without_the_guest": {"neighbours": "14 Mo at a mean 2.90 Å", "Voronoi_volume_A3": 15.4}, "guest_to_neighbours_A": {"Mo": [2.71, 2.71, 2.73, 2.74, 2.8, 2.81, 2.82, 2.82, 2.95, 3.04, 3.05, 3.13, 3.13, 3.32]}, "guest_Voronoi_volume_A3": 15.9, "largest_move_of_the_host_A": 0.07, "guest_Bader_charge_e": 1.56, "segregation_energy_eV": 0.12}}], "lowest_form": {"segregation_energy_eV": {"r²SCAN": -0.81, "PBEsol": -0.77, "RPBE": -0.79}, "agreement": "The methods agree on the sign. In r²SCAN, PBEsol and RPBE the boundary binds the guest. They span 0.04 eV, or 5% of the largest."}, "cohesion": {"method": "The cell is parted at the weakest cut that was found for the clean boundary (others may be as weak) by 13 Å of vacuum, with a dipole correction, and relaxed. The change in the work of separation is the guest's energy on the faces less that in its lowest form at the boundary (Rice and Wang's measure), so a positive one strengthens it and a negative one embrittles it. This is ideal brittle parting, with no plasticity, and it matters only as far as the guest gathers there. r²SCAN relaxed 2 of the potential's forms on the faces.", "lab_check": "This sort passed its lab check, of the sign of a guest's effect on cohesion in metals. Most of those measurements are loose, and the size of the change is unchecked.", "with_the_guest_in_its_lowest_form_on_or_just_under_either_face": {"form": "in place of Mo, in the outermost plane of a face", "r²SCAN": {"site_without_the_guest": {"neighbours": "9 Mo at a mean 2.90 Å"}, "guest_off_that_site_A": 0.5, "guest_to_neighbours_A": {"Mo": [2.9, 2.9, 2.92, 2.92, 3.16, 3.16, 3.19, 3.24, 3.44]}, "largest_move_of_the_host_A": 0.07, "guest_Bader_charge_e": 1.36, "change_in_work_function_eV": -0.08, "segregation_energy_eV": -2.31}, "change_in_work_of_separation_eV_per_guest": {"r²SCAN": -1.5, "PBEsol": -1.54, "RPBE": -1.3}, "at_this_coverage": {"r²SCAN": {"J_m2": -0.32, "percent_of_the_clean_work": -6.5}}, "agreement": "The methods agree on the sign. In r²SCAN, PBEsol and RPBE it lowers the work of separation of the boundary. They span 0.24 eV, or 16% of the largest."}, "with_the_guest_left_where_that_cut_finds_it": "the same form"}, "structure": {"about": "The lowest form at the boundary, relaxed in r²SCAN, in Å, from the guest outwards. The boundary is normal to z.", "cell": [[4.726, 8.033, 0.0], [-4.726, 8.033, 0.0], [0.0, 0.0, 26.383]], "atoms": "Mg 0.00 0.00 0.00; Mo -1.58 1.08 2.28; Mo 1.58 1.09 -2.28; Mo -1.60 1.08 -2.28; Mo -1.60 -1.92 1.65; Mo 1.60 1.08 2.28; Mo 1.60 -1.92 -1.64; Mo -1.61 -1.92 -1.64; Mo 1.61 -1.92 1.64; Mo 3.13 -0.15 0.00; Mo -3.13 -0.15 0.00; Mo -0.02 2.94 -1.29; Mo 0.01 2.94 1.29; Mo 0.00 -3.23 0.00; Mo 0.01 -0.72 3.47; Mo -0.01 -0.72 -3.47; Mo 3.15 -0.71 -3.48; Mo -3.15 -0.71 3.48; Mo 3.16 -0.71 3.48; Mo -3.16 -0.71 -3.48; Mo -0.01 2.35 -4.20; Mo 0.01 2.35 4.20; Mo -0.01 -3.80 -2.98; Mo 0.01 -3.80 2.98; Mo 1.58 4.74 0.00; Mo -1.58 4.74 0.00; Mo 1.57 4.25 -2.98; Mo -1.57 4.25 2.98; Mo -1.58 4.25 -2.98; Mo 1.58 4.25 2.98; Mo 1.56 -5.12 -1.26; Mo -1.56 -5.12 1.26; Mo 1.58 -5.13 1.26; Mo -1.59 -5.13 -1.26; Mo 1.57 0.52 -5.36; Mo -1.57 0.52 5.36; Mo -1.58 0.52 -5.36; Mo 1.58 0.52 5.36; Mo 1.57 -2.56 -4.76; Mo -1.57 -2.56 4.76; Mo 1.58 -2.56 4.76; Mo -1.58 -2.56 -4.76; Mo 3.15 2.36 -4.17; Mo -3.15 2.36 4.18; Mo -3.16 2.36 -4.17; Mo 3.16 2.36 4.18; Mo 0.00 6.13 -1.59; Mo 0.01 6.13 1.60; Mo 0.00 -1.33 -6.61; Mo 0.00 -1.33 6.61; Mo 1.57 3.62 -6.00; Mo -1.57 3.62 6.00; Mo -1.58 3.62 -6.00; Mo 1.58 3.62 6.00; Mo -0.01 5.48 -4.75; Mo 0.00 5.48 4.75; Mo -0.01 -6.97 -2.20; Mo 0.01 -6.97 2.20; Mo 0.00 1.75 -7.22; Mo 0.00 1.75 7.22; Mo 3.15 -1.33 -6.61; Mo -3.15 -1.33 6.61; Mo 3.15 -1.33 6.61; Mo -3.16 -1.33 -6.61; Mo 0.00 -4.42 6.00; Mo -0.01 -4.42 -6.00; Mo 3.15 1.75 -7.21; Mo -3.15 1.75 7.21; Mo -3.16 1.75 -7.21; Mo 3.15 1.75 7.21; Mo -1.57 -0.11 8.46; Mo 1.57 -0.11 -8.46; Mo -1.58 -0.11 -8.46; Mo 1.58 -0.11 8.46; Mo 1.57 -3.19 -7.87; Mo -1.58 -3.19 -7.87; Mo -1.57 -3.19 7.87; Mo 1.58 -3.19 7.87; Mo -0.01 -7.51 -5.34; Mo 0.00 -7.51 5.34; Mo 0.00 4.85 -7.87; Mo 0.00 4.85 7.87; Mo 1.57 3.01 -9.03; Mo -1.57 3.01 9.03; Mo 1.58 3.01 9.03; Mo -1.58 3.01 -9.03; Mo 0.00 -1.96 -9.74; Mo 0.00 -1.96 9.74; Mo 0.00 1.12 -10.22; Mo 0.00 1.13 10.22; Mo 0.00 -5.02 9.03; Mo 0.00 -5.02 -9.03; Mo 3.15 -1.96 -9.75; Mo -3.15 -1.96 9.75; Mo 3.15 -1.96 9.75; Mo -3.15 -1.96 -9.75; Mo 3.15 1.13 -10.22; Mo -3.15 1.13 10.22; Mo 3.15 1.13 10.22; Mo -3.15 1.13 -10.22; Mo 0.00 7.92 8.46; Mo 0.00 7.92 -8.46; Mo 1.57 -0.76 -11.59; Mo 1.57 -0.76 11.59; Mo -1.58 -0.76 -11.59; Mo -1.58 -0.76 11.59; Mo -1.58 -3.74 -11.00; Mo 1.57 -3.74 -11.01; Mo -1.58 -3.74 11.01; Mo 1.57 -3.74 11.01; Mo 0.00 4.30 -11.00; Mo 0.00 4.30 11.00; Mo 1.57 2.44 -11.92; Mo 1.57 2.44 11.92; Mo -1.58 2.44 -11.92; Mo -1.58 2.44 11.92; Mo 0.00 -5.59 -11.92; Mo 0.00 -5.59 11.92; Mo 0.00 0.60 -13.19; Mo 0.00 -2.54 -13.19; Mo 3.15 0.60 -13.19; Mo -3.15 0.60 -13.19; Mo 0.00 7.28 -11.59; Mo 0.00 7.28 11.59; Mo 3.15 -2.54 -13.19; Mo -3.15 -2.54 -13.19"}, "run_times": ["relaxations with the learned potential PET-MAD, which propose the guest's sites, 3 runs (126 to 128 atoms): 106 to 144 s each on 16 vCPUs (AMD EPYC).", "r²SCAN relaxation, 12 runs (126 to 129 atoms): 177 to 713 s each on 8 vCPUs (AMD EPYC, Intel Xeon).", "r²SCAN single point, with a search for lower electronic states, in the DFT code, 7 runs (126 to 128 atoms): 340 to 2,074 s each on 16 vCPUs (AMD EPYC, Intel Xeon).", "r²SCAN single point, with a search for lower electronic states, in the DFT code, 2 runs (126 to 128 atoms): 39 to 77 s each on one H100.", "PBEsol stresses of the perfect crystal, for its lattice, in the DFT code (1 atoms): 5 s on 16 vCPUs (AMD EPYC).", "PBEsol single point, with a search for lower electronic states, in the DFT code, 3 runs (126 to 128 atoms): 21 to 38 s each on one H100.", "PBEsol single point, with a search for lower electronic states, in the DFT code (128 atoms): 144 s on 16 vCPUs (AMD EPYC).", "RPBE stresses of the perfect crystal, for its lattice, in the DFT code (1 atoms): 4 s on 16 vCPUs (AMD EPYC).", "RPBE single point, with a search for lower electronic states, in the DFT code, 3 runs (126 to 128 atoms): 24 to 25 s each on one H200.", "RPBE single point, with a search for lower electronic states, in the DFT code (128 atoms): 100 s on 16 vCPUs (AMD EPYC).", "r²SCAN single point, with a search for lower electronic states, in the DFT code, 2 runs (126 atoms): 40 to 65 s each on one H200.", "PBEsol single point, with a search for lower electronic states, in the DFT code, 2 runs (126 atoms): 19 to 23 s each on one H200.", "RPBE single point, with a search for lower electronic states, in the DFT code, 2 runs (126 atoms): 20 to 34 s each on one H100.", "r²SCAN relaxation (126 atoms): 16 s on one H200.", "r²SCAN relaxation, 3 runs (126 atoms): 18 to 19 s each on one H100."]}